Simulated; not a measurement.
{"formula": "AgPdCl6", "space_group": "C2/c", "property": "effective masses", "method": {"name": "r²SCAN+rVV10 without spin–orbit coupling or phonons, as the bare bands' conductivity masses, averaged over each edge's carriers at 300 K", "program": "The DFT code and BoltzTraP2 26.3.1"}, "notes": ["The layers lie in the ab plane.", "A carrier's mass is the harmonic mean over directions.", "The distance to the next band is the least at one k-point, among the states within 0.1 eV of the edge.", "The moments are held in their order, which a real crystal may have lost at 300 K. Another order, even of nearly the same energy, can halve or double a heavy mass.", "Values are capped at 50 mₑ. A heavier mass is only rough, and the interpolation's noise can make it far too light.", "Coordinates of k are in the reciprocal axes of the conventional cell.", "The remaining notes are on the crystal's structure and ground state.", "Without a U, the gap in r²SCAN+rVV10 of a compound with moments on an open d shell can be several times too narrow.", "r²SCAN+rVV10 can choose the wrong magnetic order, or give one to a crystal that really has none."], "caution": "Some of these results are doubtful; see the notes after them.", "structure": {"cell": {"a": 6.478, "b": 10.59, "c": 11.12, "beta": 93.81}, "sites": [["Ag", "4e", 0, 0.0012, 0.25], ["Pd", "4e", 0, 0.3354, 0.25], ["Cl", "8f", 0.1477, 0.1768, 0.3771], ["Cl", "8f", 0.1439, 0.4875, 0.3773], ["Cl", "8f", 0.2077, 0.1654, 0.8623]], "relaxed_in": "r²SCAN+rVV10", "starting_structure": "a guess, made by putting other elements into another crystal's structure, and relaxing or resizing it with learned potentials"}, "values": {"electron_mass_mₑ": 9.0, "electron_masses_by_direction_mₑ": {"along b": 3.8, "at 9° from [101]": 19, "at 20° from [10−1]": "over 50"}, "electron_mass_within_layers_mₑ": 6.8, "electron_density_of_states_mass_mₑ": 13, "effective_density_of_conduction_states_at_300_K_per_cm3": 1.2e+21, "conduction_bottom_at": "zone-boundary point k = (0.5, 0.5, −0.5)", "distance_to_the_next_conduction_band_of_its_spin_eV": 0.49, "hole_mass_mₑ": 2.3, "hole_masses_by_direction_mₑ": {"at 21° from [10−1]": 0.93, "at 9° from [101]": 7.6, "along b": 9.7}, "hole_mass_within_layers_mₑ": 2.4, "hole_density_of_states_mass_mₑ": 5.8, "effective_density_of_valence_states_at_300_K_per_cm3": 3.5e+20, "valence_top_at": "near k = (0.29, 1, −0.42)", "distance_to_the_next_valence_band_of_its_spin_eV": 0.15}, "ground_state": {"method": "r²SCAN+rVV10", "program": "dft", "energy_above_hull_meV_per_atom": 0, "magnetic_order": "antiferromagnetic"}, "notes_on_the_results": {"notes": ["Electrons, whose edge lies at the zone-boundary point k = (0.5, 0.5, −0.5): 3.75 mₑ along b, 18.6 at 9° from [101] and 74 at 20° from [10−1], with a harmonic mean of 8.97. Within the layers the mass runs from 3.75 mₑ along b to 35.9 along a, with a harmonic mean of 6.78. Their density-of-states mass, with all bands and valleys, is 13.5 mₑ. At the edge's own wavevector, the next band of its spin lies 0.61 eV higher. Among the states within 0.1 eV of the edge, that vertical distance falls to about 0.49 eV.", "The gap of these bands, 0.32 eV, is well under HSE06's, 1.27, so their edges may be other states than the real ones, or have other shapes."], "on_the_method": {"known_error": "We have no test on magnets or on bands as narrow as its electrons', whose masses depend strongly on the functional, and whose real carriers often hop as small polarons."}}, "run_times": {"this_property": ["r²SCAN+rVV10 single point with band energies, 6 runs (16 atoms, 108 k-points, spin-polarised): from 27 s (bands at 1 k-point) to 3.3 min (bands at 320 k-points) on 16 vCPUs, summing to 10 min.", "BoltzTraP2, band interpolation and Boltzmann transport (16 atoms, 8 bands, 556 irreducible k-points): 5 s on 4 vCPUs (Intel Xeon).", "Together these used 2.8 vCPU-hours."]}}